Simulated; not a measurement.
{"formula": "CaAg3Al2", "space_group": "Cmmm", "property": "orbital make-up of the electronic states", "method": {"name": "r²SCAN, with Löwdin's projections of the states", "program": "our DFT code", "known_error": "In our tests on 61 crystals, our DFT code and VASP agreed within 0.05 eV on a centre and 1 point on a share nine times in ten, but another choice of orbitals often changes a share by 10 to 60% of itself, and typically moves a centre by 0.1 eV, or by 0.3 for an early metal's d and 0.7 for a metal's p."}, "notes": ["Our DFT code projects the states on free atoms' orbitals, made orthogonal by Löwdin's method, and our own script averages over energy, so counts and shares are approximate.", "A shell's centre is the mean energy of the middle 80% of its filled states, over all its element's atoms, and its marks are the means around their 10% and 90% points. Its count includes its share of the bonds, so a formally empty shell has one too.", "Energies are from the Fermi level, and states are counted down to −12 eV, or −17 for Al 3p. A shell may have gaps between its marks, so its centre is a mean and needn't be a level. Weight in a distant band can pull a mark far out, and the centre too.", "Densities of states are of both spins, and are converged to about 5%, except beside narrow peaks and in dips. Those at the Fermi level are averaged over about 0.1 eV, so beside a steep edge they take in its tail.", "The rest of the states lies in shells that aren't named, such as most elements' outer s, or in no orbital, as between the atoms. Most metals' empty p shells aren't projected on, so their neighbours' counts and shares take in part of that weight.", "The empty d shell of Ca is projected on for the shares, and not for the counts.", "The d shell of Ca is wide enough to take in part of the neighbours' states, so its weight at the Fermi level can be too high."], "caution": "The crystal's structure or ground state is in some doubt; see the notes after the results.", "structure": {"cell": {"a": 5.371, "b": 9.7, "c": 4.498}, "sites": [["Ca", "2a", 0, 0, 0], ["Ag", "2c", 0.5, 0, 0.5], ["Ag", "4i", 0, 0.3192, 0], ["Al", "4f", 0.25, 0.25, 0.5]], "relaxed_in": "r²SCAN", "starting_structure": "a guess, made by putting other elements into another crystal's structure, and relaxing or resizing it with learned potentials"}, "values": {"filled_shells": {"Ag 4d": {"electrons_per_atom": 9.8, "centre_eV": -5.42, "lower_mark_eV": -6.4, "upper_mark_eV": -4.3}, "Al 3p": {"electrons_per_atom": 2.8, "centre_eV": -3.0, "lower_mark_eV": -6.8, "upper_mark_eV": -0.5}}, "states_at_the_fermi_level_per_eV_per_atom": 0.32, "mean_states_per_eV_per_atom_in_ranges_from_the_fermi_level": {"−1.5 to 0 eV": 0.38, "−0.3 to 0 eV": 0.33, "0 to 0.3 eV": 0.32, "0 to 1.5 eV": 0.29}, "shares_at_the_fermi_level_percent": {"Al 3p": 41, "Ca 3d": 22, "Ag 4d": 7, "the rest": 30}, "states_at_the_fermi_level_per_eV_per_atom_of_its_element": {"Ca 3d": 0.42, "Ag 4d": 0.047, "Al 3p": 0.39}}, "ground_state": {"method": "r²SCAN", "program": "our DFT code", "energy_above_hull_meV_per_atom": 0, "magnetic_order": "none"}, "notes_on_the_results": {"notes": ["Within 1.5 eV of the Fermi level the density of states, per eV and atom and averaged over about 0.1 eV, is highest (0.44) at −0.90 eV. Within 1.5 eV of the Fermi level it is lowest (0.19) at the upper end of that range.", "The remaining notes are on the crystal's structure and ground state.", "Learned potentials relaxed some other structures of this formula and put them higher, and DFT didn't calculate them, so one may still be lower."]}, "run_times": {"this_property": ["Our DFT code, r²SCAN single point with density of states, 2 runs (6 atoms, 8×8×8 k-mesh, 2,940-point k-mesh for the density of states): 10 to 20 s each on 16 vCPUs (AMD EPYC).", "Of these, the runs added for the analysis of the shells (methods run: r²SCAN) used 2.7 vCPU-minutes.", "Of these, the runs added for the analysis of the Fermi level (methods run: r²SCAN) used 5.3 vCPU-minutes.", "A calculation may also rest on runs that weren't added for it."]}}